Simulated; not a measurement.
{"material": "Im-3m Li(110) on P-4m2 InGaP₂(100) [zincblende (110)]", "family": "metals on semiconductors and insulators", "design": {"substrate": "InGaP2", "film": "Li", "fit": 1}, "method": "One abrupt interface between two stoichiometric slabs in vacuum, at 0 K, with the film strained to the substrate. Indices are on the axes of each space group's standard setting. Each crystal was relaxed beforehand in r²SCAN+rVV10 in VASP. The learned potential PET-MAD ranked its faces and endings, and with D3 chose the arrangement, and but for magnetic metals and some other magnets set the film's thinning and inner displacements and each slab's far face, which DFT holds as they are. r²SCAN+rVV10 in our DFT code (PAW, 480 eV, dipole correction) relaxed up to 6 Å on each side of the interface, and the same atoms of each slab alone, for up to three pairs of endings. The values are those of the pair with the highest work of separation less the cost of its two cuts, which is the potential's less what the bare slabs gain in DFT. Band edges are those of the unstrained bulk crystals in HSE06, plus any spin–orbit shift from r²SCAN in VASP, lined up by the atoms' potentials in each slab's middle, and followed to the interface along any field there.", "check_against_measurements": {"summary": "The barriers were compared with published measurements on 249 pairs, whatever face was measured and with a pair's two barriers related by its measured gap, and were 0.45 eV off for electrons and 0.53 for holes (root mean square), with the largest misses on wide gaps. Their differences between two substrates under one metal beat predicting none, though for electrons only narrowly without the gaps of over 5 eV, but those between two metals on one substrate didn't: they were 0.44 eV off against 0.38, though 70% of those measured at 0.2 eV or more had the right sign. The works were compared with those of 62 pairs, mostly from liquid drops on ceramics or glass and then raised by 28% (the median by which the solid metals' calculated surface energies exceed their liquids' measured surface tensions), and were 0.76 J/m² too high on average, most of all on nitrides, SiC and diamond, and their differences were worse than predicting none (1.04 against 0.54 J/m²). The dipole is unchecked. Where two metals' barriers were calculated to differ by 0.65 eV or more, the measured difference was typically a third of that, so a ranking of metals is the calculation's, and may not hold in real contacts. The 25 electron barriers that were calculated at 0.6 eV or less, with 1.5 eV or more for holes, were 0.5 eV too low on average. About a fifth of the library was added after this comparison: most of its magnets, ordered alloys and semimetals, every crystal of over 24 atoms, and those with Pr, Nd or a noble gas. Eleven electron barriers with those metals, seven of them Cr's, were then 0.77 eV off, or 0.43 without Cr on BN, which was 2.2 eV too low. Three more were stopped unfinished.", "properties": {"electron barrier": {"bar": "missed, with an error in a change of substrate of 0.63 eV, against a bar of 0.40 and 1.31 for predicting no change", "least_change_taken_as_resolved": "0.65 eV"}, "hole barrier": {"bar": "missed, with an error in a change of substrate of 0.80 eV, against a bar of 0.40 and 1.71 for predicting no change", "least_change_taken_as_resolved": "0.8 eV"}}, "failed": {"a barrier's change between two metals on one substrate": "an error of 0.44 eV, against a bar of 0.40 and 0.38 for predicting no change", "work of separation": "an error in a change of 1.04 J/m², against a bar of 0.45 and 0.54 for predicting no change"}}, "known_limit": "Against measurements of liquid metals on crystals with a gap, this method's works of separation did worse than predicting no change. They are those of ideal, clean faces, and can be many times the measured ones, above all on diamond, SiC and nitrides.", "warnings": ["Under this face, InGaP₂'s ordered cell has planes with unlike shares of In and Ga, where a random alloy's are alike. So its bare levels and the values belong to this ordering and ending, and needn't be the alloy's.", "InGaP₂ is a small ordered cell, which stands for a crystal whose mixed atoms are usually disordered. Its gap and band edges may differ from a random one's by a few tenths of an eV.", "Nothing tests how far the two crystals would react in time, or whether this interface could be grown. Other faces, endings or oxygen contents can give very different values."], "caution": "Some of these results are doubtful; see the notes after them.", "substrate": {"formula": "InGaP2", "space_group": "P-4m2", "lattice_lengths_A": [3.985, 3.985, 5.709], "face": "(100)", "cells_in_the_ending": 1, "outer_planes_before_relaxing": "InP, GaP at 2.0 Å", "on_the_relaxed_bare_face": "each element's outermost atom lies at a depth of 0.0 Å for P, 0.6 Å for In and 2.1 Å for Ga", "hse06_gap_eV": 1.78, "r2scan_rvv10_gap_without_spin_orbit_coupling_eV": 1.39, "spin_orbit_coupling_included": true, "bare_ionisation_energy_eV": 5.41, "bare_electron_affinity_eV": 3.63}, "film": {"formula": "Li", "space_group": "Im-3m", "lattice_lengths_A": [3.474, 3.474, 3.474], "face": "(110)", "cells_in_the_ending": 1, "outer_planes_before_relaxing": "Li, Li at 2.5 Å", "note": "The lattice lengths are the unstrained crystal's, and the bare levels the strained film's.", "bare_work_function_eV": 3.28}, "fit": "8 cells of Li(110) on 3 of InGaP₂(100), with [001] along [011], in 68.2 Å² and 112 atoms; the film is strained by +0.6% and −0.7% in the plane and −0.1% along its normal", "values": {"electron_barrier_eV": 0.42, "hole_barrier_eV": 1.36, "work_of_separation_J_per_m2": 1.76, "shortest_distance_across_A": 2.32, "interface_dipole_eV": -0.77}, "standard_errors": {}, "definitions": {"electron_barrier_eV": "The substrate's conduction edge less the Fermi level.", "hole_barrier_eV": "The Fermi level less the substrate's valence edge.", "work_of_separation_J_per_m2": "The energy to part the interface into two relaxed slabs, with the film still strained.", "shortest_distance_across_A": "The shortest distance between an atom of the substrate and one of the film.", "interface_dipole_eV": "How far joining raises the film's levels against the substrate's, from where a common vacuum level puts them."}, "search": ["the learned potential PET-MAD, with D3's dispersion, relaxed 32 placings of 2 pairs of endings, and has a work of separation of 1.92 J/m² for this one", "InGaP₂ ends, before relaxing and in one cell of its face, in InP, GaP at 2.0 Å", "InGaP₂'s indices are on its ordered cell's axes, and its (100) is the (110) face of its parent zincblende"], "other_endings": ["in the same DFT with InGaP₂ ending in GaP, InP at 2.0 Å, which ranks 0.18 J/m² behind: electron barrier 0.90 eV, hole barrier 0.88 eV, dipole −1.60 eV and work of separation 1.58 J/m², with a bare ionisation energy of 5.76 eV for InGaP₂ and Li–P nearest across (its joined cell's furthest atom, of Li, moved 1.72 Å; less sure, for a rearranged joined cell)"], "bonding": "shortest distance across 2.32 Å (Li–P, the film's atom first); contacts within 1.17 times their covalent radii and 0.7 Å of both atoms' shortest: Li–P 20.5 per nm² at 2.32–2.75 Å, Li–In 20.5 per nm² at 2.74–3.08 Å, Li–Ga 5.9 per nm² at 2.84–2.92 Å", "structure": {"cell_A": [[3.985, 5.709, 0.0], [-7.969, 5.709, 0.0], [0.0, 0.0, 48.0]], "symbols": "Ga P In P Ga P In P Ga P In P Ga P In P Ga P In P Ga P In P Ga P In P Ga P In P Ga P In P Ga P In P Ga P In P Ga P In P Ga P In P Ga P In P Ga P In P Ga P In P Ga P In P Ga P In P Li Li Li Li Li Li Li Li Li Li Li Li Li Li Li Li Li Li Li Li Li Li Li Li Li Li Li Li Li Li Li Li Li Li Li Li Li Li Li Li", "substrate_atoms": 72, "positions_from_the_learned_potential_A": [[-2.0, 8.21, 7.99], [-3.99, 7.16, 7.3], [-3.98, 5.73, 9.44], [-1.99, 9.89, 9.61], [-1.99, 8.55, 11.58], [-3.98, 7.23, 11.52], [-3.98, 5.71, 13.54], [-1.99, 9.87, 13.54], [-1.99, 8.56, 15.53], [-3.98, 7.26, 15.53], [-3.98, 5.71, 17.53], [-1.99, 9.87, 17.53], [-1.99, 8.56, 19.52], [-3.98, 7.26, 19.52], [-3.98, 5.71, 21.51], [-1.99, 9.87, 21.51], [-1.99, 8.56, 23.5], [-3.98, 7.26, 23.5], [-3.99, 5.72, 25.51], [-1.99, 9.88, 25.47], [-1.99, 8.57, 27.41], [-3.99, 7.23, 27.57], [-4.01, 5.91, 29.85], [-2.0, 9.9, 29.42], [-5.98, 8.21, 7.99], [-0.0, 1.45, 7.3], [0.0, 0.02, 9.44], [1.99, 4.18, 9.61], [-5.97, 8.55, 11.58], [0.0, 1.52, 11.52], [0.0, 0.0, 13.54], [1.99, 4.16, 13.54], [1.99, 2.85, 15.53], [-0.0, 1.55, 15.53], [0.0, 0.0, 17.53], [1.99, 4.16, 17.53], [1.99, 2.85, 19.52], [-0.0, 1.55, 19.52], [0.0, 0.0, 21.51], [1.99, 4.16, 21.51], [1.99, 2.85, 23.5], [-0.0, 1.55, 23.5], [-3.98, 11.41, 25.49], [1.99, 4.17, 25.47], [2.0, 2.87, 27.42], [-0.0, 1.52, 27.54], [-0.0, 0.21, 29.82], [1.98, 4.19, 29.45], [-2.0, 2.5, 7.99], [-0.0, 7.16, 7.3], [0.0, 5.73, 9.44], [-1.99, 4.18, 9.61], [-1.99, 2.84, 11.58], [0.0, 7.23, 11.52], [0.0, 5.71, 13.54], [-1.99, 4.16, 13.54], [-1.99, 2.85, 15.53], [-0.0, 7.26, 15.53], [0.0, 5.71, 17.53], [-1.99, 4.16, 17.53], [-1.99, 2.85, 19.52], [-0.0, 7.26, 19.52], [0.0, 5.71, 21.51], [-1.99, 4.16, 21.51], [-1.99, 2.85, 23.5], [-0.0, 7.26, 23.5], [-0.0, 5.71, 25.49], [-2.0, 4.18, 25.47], [-2.0, 2.88, 27.41], [0.0, 7.21, 27.56], [0.0, 5.91, 29.89], [-2.0, 4.21, 29.46], [-0.01, 4.89, 40.7], [1.0, 6.3, 38.34], [-0.0, 4.87, 35.93], [0.17, 6.4, 33.29], [-0.03, 2.97, 29.48], [-4.0, 7.74, 40.7], [-2.99, 9.16, 38.34], [-3.99, 7.73, 35.93], [-3.09, 9.18, 33.74], [-3.99, 8.65, 29.66], [-1.01, 7.74, 40.7], [-3.98, 3.45, 38.34], [-1.0, 7.73, 35.93], [-4.04, 3.54, 33.63], [-3.98, 2.97, 29.48], [-2.0, 2.03, 40.7], [-0.99, 3.45, 38.34], [-2.0, 2.02, 35.93], [-0.92, 3.41, 33.73], [-2.04, 2.21, 31.26], [2.98, 4.89, 40.7], [0.0, 0.59, 38.34], [2.98, 4.87, 35.93], [0.04, 0.7, 33.34], [2.11, 4.95, 31.74], [-5.99, 4.89, 40.7], [-4.98, 6.3, 38.34], [-5.98, 4.87, 35.93], [-4.19, 6.55, 33.2], [-5.98, 5.0, 31.68], [-3.0, 4.89, 40.7], [-1.99, 6.3, 38.34], [-2.99, 4.87, 35.93], [-1.84, 7.92, 31.29], [-2.1, 5.05, 31.76], [0.98, 2.03, 40.7], [1.99, 3.45, 38.34], [0.99, 2.02, 35.93], [1.98, 3.35, 33.93], [-6.12, 7.91, 31.25]], "relaxed_positions_A": [[-2.0, 8.21, 7.99], [-3.99, 7.16, 7.3], [-3.98, 5.73, 9.44], [-1.99, 9.89, 9.61], [-1.99, 8.55, 11.58], [-3.98, 7.23, 11.52], [-3.98, 5.71, 13.54], [-1.99, 9.87, 13.54], [-1.99, 8.56, 15.53], [-3.98, 7.26, 15.53], [-3.98, 5.71, 17.53], [-1.99, 9.87, 17.53], [-1.99, 8.56, 19.52], [-3.98, 7.26, 19.52], [-3.98, 5.71, 21.51], [-1.99, 9.87, 21.51], [-1.99, 8.56, 23.5], [-3.98, 7.26, 23.5], [-3.99, 5.74, 25.54], [-1.98, 9.88, 25.46], [-2.0, 8.57, 27.43], [-3.98, 7.24, 27.59], [-4.01, 5.91, 29.9], [-2.01, 9.88, 29.42], [-5.98, 8.21, 7.99], [-0.0, 1.45, 7.3], [0.0, 0.02, 9.44], [1.99, 4.18, 9.61], [-5.97, 8.55, 11.58], [0.0, 1.52, 11.52], [0.0, 0.0, 13.54], [1.99, 4.16, 13.54], [1.99, 2.85, 15.53], [0.0, 1.55, 15.53], [0.0, 0.0, 17.53], [1.99, 4.16, 17.53], [1.99, 2.85, 19.52], [0.0, 1.55, 19.52], [0.0, 0.0, 21.51], [1.99, 4.16, 21.51], [1.99, 2.85, 23.5], [0.0, 1.55, 23.5], [-3.97, 11.41, 25.49], [2.0, 4.18, 25.46], [2.02, 2.88, 27.42], [0.01, 1.54, 27.48], [0.01, 0.23, 29.78], [1.99, 4.19, 29.44], [-2.0, 2.5, 7.99], [-0.0, 7.16, 7.3], [0.0, 5.73, 9.44], [-1.99, 4.18, 9.61], [-1.99, 2.84, 11.58], [0.0, 7.23, 11.52], [0.0, 5.71, 13.54], [-1.99, 4.16, 13.54], [-1.99, 2.85, 15.53], [0.0, 7.26, 15.53], [0.0, 5.71, 17.53], [-1.99, 4.16, 17.53], [-1.99, 2.85, 19.52], [0.0, 7.26, 19.52], [0.0, 5.71, 21.51], [-1.99, 4.16, 21.51], [-1.99, 2.85, 23.5], [0.0, 7.26, 23.5], [0.0, 5.72, 25.52], [-2.0, 4.19, 25.45], [-2.01, 2.88, 27.41], [0.0, 7.22, 27.56], [0.01, 5.91, 29.94], [-2.0, 4.2, 29.44], [-0.04, 4.93, 40.97], [0.97, 6.35, 38.61], [-0.03, 4.92, 36.2], [0.18, 6.38, 33.31], [-0.03, 2.97, 29.44], [-4.02, 7.79, 40.97], [-3.01, 9.2, 38.61], [-4.01, 7.77, 36.2], [-3.05, 9.22, 33.9], [-4.01, 8.64, 29.88], [-1.03, 7.79, 40.97], [-4.01, 3.49, 38.61], [-1.03, 7.77, 36.2], [-4.03, 3.58, 33.75], [-3.98, 2.95, 29.55], [-2.03, 2.08, 40.97], [-1.02, 3.49, 38.61], [-2.02, 2.06, 36.2], [-1.0, 3.44, 33.92], [-1.96, 2.22, 31.31], [2.95, 4.93, 40.97], [-0.03, 0.64, 38.61], [2.96, 4.92, 36.2], [0.03, 0.73, 33.5], [2.24, 4.91, 31.76], [-6.02, 4.93, 40.97], [-5.01, 6.35, 38.61], [-6.01, 4.92, 36.2], [-4.16, 6.61, 33.14], [-6.04, 4.95, 31.71], [-3.03, 4.93, 40.97], [-2.02, 6.35, 38.61], [-3.02, 4.92, 36.2], [-1.83, 7.91, 31.39], [-2.07, 4.95, 31.77], [0.96, 2.08, 40.97], [1.97, 3.49, 38.61], [0.97, 2.06, 36.2], [1.97, 3.4, 34.04], [-6.28, 7.95, 31.36]], "largest_force_eV_per_A": 0.049}, "notes_on_the_results": {"warnings": ["The joined cell has rearranged, moving an atom of Li in Li by 2.8 Å, and another search could end elsewhere."]}, "run_times": ["structure search with the learned potential PET-MAD and D3 (112 atoms): 227 s on 16 vCPUs (Intel Xeon).", "r²SCAN+rVV10 potentials and edges of a bulk crystal in our DFT code (4 atoms): 5 s on 16 vCPUs (AMD EPYC).", "HSE06 band edges of a bulk crystal in our DFT code (4 atoms): 8 s on 16 vCPUs (AMD EPYC).", "r²SCAN+rVV10 relaxation of a slab in our DFT code, 4 runs (72 to 112 atoms): 42 to 283 s each on 16 vCPUs (AMD EPYC, Intel Xeon).", "r²SCAN+rVV10 single point of a slab in our DFT code, 5 runs (40 to 112 atoms): 24 to 470 s each on 16 vCPUs (AMD EPYC, Intel Xeon).", "r²SCAN+rVV10 relaxation of a slab in our DFT code (40 atoms): 29 s on 16 vCPUs (Intel Xeon)."]}